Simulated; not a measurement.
{"property": "nucleation of a metal on a surface: a small cluster, flat against heaped", "metal": "Ag", "atoms": 4, "substrate": "4H-SiC(0001), with one H on each top Si atom", "series": ["Ag clusters on 4H-SiC(0001), with one H on each top Si atom, by the number of atoms", "Clusters of 4 atoms on 4H-SiC(0001), with one H on each top Si atom, by the metal", "Clusters of 4 Ag atoms, by the substrate"], "slab": "The slab was cut from the bulk crystal, with 4 bilayers and an H-capped back. The lowest bilayer and its H are held. Its cell has 120 atoms. It ends on a hexagonally stacked bilayer, which is one of this polytype's two sorts of terrace.", "method": "Plane-wave PAW DFT, with a dipole correction, a 2×2 k-mesh and 0.03 eV of Gaussian smearing, from which the energies are extrapolated to none. r²SCAN+rVV10 (cutoff 510 eV) chose the structures. PBEsol (510 eV) and rev-vdW-DF2 (510 eV) relaxed those again wherever they give a value, with no wider search. All are on r²SCAN+rVV10's lattice. HSE06+D3(BJ) (510 eV) gives single points on r²SCAN+rVV10's structures. In the DFT code each final energy had a search for lower electronic states with collinear spins, which doesn't try every magnetic order. There is no spin–orbit, zero-point or thermal term, and no vibrations were calculated. The free atom is in each method's lowest state, which needn't be the real atom's.", "search": "The learned potentials PET-MAD-S v1.6.0 and PET-OMat-S v1.0.0 (with D3) and a third one relaxed 466 random, grown and altered starts, and any that split or came within 4.3 Å of its periodic image was dropped. r²SCAN+rVV10 at 450 eV on a 1×1 k-mesh shifted off Γ began to relax 10 of their low structures, and went on with 5, of which 2 had the full settings. A potential also chose some of the relaxations' steps, but every structure here ends on DFT's own forces (at most 0.06 eV/Å, or 0.08 in the other relaxed methods).", "definitions": "A cluster is heaped if an atom sits on top of others, or stands over 1.2 Å above one and clearly further from the slab, so an upright one counts. Any other is called flat, and can be tilted, puckered or even three-dimensional. Either may be a saddle. One under which a bond of the slab has parted counts apart, as reacted. Reactions, alloying and defects weren't searched for. But for their difference, the energies are of the lower of flat and heaped, and a positive binding is a gain.", "known_errors": "This method missed our own marks against measurements. In r²SCAN+rVV10, dimers' binding on metals had a median error of 47% (0.09 eV; always guessing the measured median gives 34%), too strong in 6 of 14, with the right sign in 10 of 11 changes over 0.1 eV. Lone atoms' binding, nearly all on metals, had a median error of 26% (0.53 eV; always guessing the measured median gives 15%), too strong in 21 of 26, with the right sign in 48 of 62 changes over 0.1 eV. Whether the flat cluster of six is the lower gave the observed wetting in 50 of 59 pairs, and wrongly said 'wets' in 9 and 'does not wet' in 0, while guessing that metals alone are wetted gets 50. No nitride, silica or passivated face was among these. A search of twice the effort from another seed, on 25 random pairs of this sort, ended over 0.1 eV lower for 8 of 129 structures and as much higher for 1 (by at most 1.2 eV, or 11% of that one's binding against free atoms). It found 6 forms that the first hadn't, and missed 3. With a denser mesh (and a metal one layer thicker) or a wider sheet, the binding per atom of 12 clusters of four against free atoms moved by at most 0.09 eV (2%). Heaped less flat moved by at most 0.11 eV (10% of its mean size), but for one case whose new search missed the lowest heap, by 2.0 eV.", "energies_eV": {"binding per atom, against lone adatoms": {"r²SCAN+rVV10": 1.13, "PBEsol": 1.14, "rev-vdW-DF2": 1.11, "HSE06+D3(BJ)": 0.99}, "binding of the last atom, against a lone adatom": {"r²SCAN+rVV10": 1.82, "PBEsol": 1.75, "rev-vdW-DF2": 1.81}, "energy per atom over the bulk metal": {"r²SCAN+rVV10": 1.67, "PBEsol": 1.54, "rev-vdW-DF2": 1.41}, "binding per atom, against free atoms": {"r²SCAN+rVV10": 1.5, "PBEsol": 1.55, "rev-vdW-DF2": 1.36, "HSE06+D3(BJ)": 1.37}, "binding against two clusters, of 2 and 2 atoms": {"r²SCAN+rVV10": 1.18, "PBEsol": 1.06, "rev-vdW-DF2": 0.96, "HSE06+D3(BJ)": 1.0}}, "agreement_on_the_sign": {"binding per atom, against lone adatoms": "all 4 methods agree"}, "forms_not_found": {"flat": "Of the flat structures that r²SCAN+rVV10 followed, 2 became heaped."}, "structures_in_r²SCAN+rVV10": {"surface_cell_ang": [[10.65, 0.0], [-5.33, 9.22]], "heaped": {"shape": "planar", "raised_atoms": 2, "distances_between_neighbours_ang": [2.6, 2.65, 2.67, 2.71, 2.77], "each_atom's_nearest_in_the_slab_ang": ["H 2.21", "H 1.94, H 2.20", "H 3.94", "H 3.20"], "heights_over_the_clean_slab's_highest_atom_but_H_ang": [3.57, 2.86, 5.3, 4.67], "largest_move_of_a_slab_atom_but_H_ang": 0.03, "bader_charge_e": -0.01, "atoms'_Hirshfeld_moments_muB": [0.0, 0.0, 0.0, 0.0], "moment_of_the_cell_muB": 0.0, "highest_filled_and_lowest_empty_level_on_the_mesh_from_the_vacuum_eV": [-4.29, -3.84], "binding_within_the_cluster_lifted_off_and_frozen_eV": 5.02, "binding_of_that_frozen_cluster_to_the_slab_eV": 0.97, "distance_to_its_periodic_image_ang": 6.3, "atoms_from_its_middle_ang": ["Ag -2.27 -0.41 -0.53", "Ag 0.29 0.36 -1.24", "Ag -0.28 -0.33 1.20", "Ag 2.26 0.38 0.57"], "nearest_slab_atoms_ang": ["H -0.07 1.71 -2.59", "H -0.06 -1.33 -2.60", "H -2.78 0.17 -2.60", "H 2.54 0.18 -2.61", "Si -0.08 1.71 -4.13", "H -2.76 -2.89 -2.60", "Si -0.08 -1.36 -4.11"]}}, "states_in_HSE06+D3(BJ)": {"heaped": {"moment_of_the_cell_muB": 0.0, "highest_filled_and_lowest_empty_level_on_the_mesh_from_the_vacuum_eV": [-4.29, -3.62]}, "clean slab": {"band_edges_from_the_vacuum_on_a_3x3_mesh_through_Gamma_eV": [-6.5, -3.08]}}, "lone_adatom": {"binding_against_the_free_atom_eV": {"r²SCAN+rVV10": 0.37, "PBEsol": 0.4, "rev-vdW-DF2": 0.25, "HSE06+D3(BJ)": 0.39}, "in_r²SCAN+rVV10": {"each_atom's_nearest_in_the_slab_ang": ["H 2.24, H 2.28, H 2.37"], "heights_over_the_clean_slab's_highest_atom_but_H_ang": [2.97], "largest_move_of_a_slab_atom_but_H_ang": 0.01, "bader_charge_e": 0.0, "atoms'_Hirshfeld_moments_muB": [0.8], "moment_of_the_cell_muB": 1.0, "highest_filled_and_lowest_empty_level_on_the_mesh_from_the_vacuum_eV": [-4.38, -3.78]}}, "free_atom's_unpaired_electrons": {"r²SCAN+rVV10": 1.0, "PBEsol": 1.0, "rev-vdW-DF2": 1.0, "HSE06+D3(BJ)": 1.0}, "bulk_metal_cohesive_energy_eV": {"r²SCAN+rVV10": 3.17, "PBEsol": 3.09, "rev-vdW-DF2": 2.77}, "clean_slab_in_r²SCAN+rVV10": {"band_edges_from_the_vacuum_on_a_3x3_mesh_through_Gamma_eV": [-6.13, -3.29]}, "other_runs": "Those of the lone adatom, the clean slab and the other references are in this pair's record of two atoms, and each smaller cluster's in its own.", "run_times": ["relaxations with a learned potential, and not DFT, 4 runs (124 atoms): 1 to 12 s each on one shared H100.", "search for a cluster's structures on the learned potential PET-MAD-S v1.6.0 (124 atoms): 575 s on 8 vCPUs (AMD EPYC).", "search for a cluster's structures on the learned potential PET-OMat-S v1.0.0 (124 atoms): 553 s on 8 vCPUs (AMD EPYC).", "r²SCAN+rVV10 points of a first look at a cluster (first steps chosen on PET-MAD-S v1.6.0, corrected to them), in the DFT code, 3 runs (124 atoms): 107 to 213 s each on 8 vCPUs (AMD EPYC, AMD EPYC 9755, Intel Xeon).", "r²SCAN+rVV10 points of a first look at a cluster (first steps chosen on PET-OMat-S v1.0.0, corrected to them), in the DFT code, 3 runs (124 atoms): 132 to 158 s each on 8 vCPUs (AMD EPYC 9755).", "r²SCAN+rVV10 points of a first look at a cluster, in the DFT code, 4 runs (124 atoms): 91 to 222 s each on 8 vCPUs (AMD EPYC 9755, Intel Xeon).", "r²SCAN+rVV10 points that relax a cluster (first steps chosen on PET-MAD-S v1.6.0, corrected to them), in the DFT code (124 atoms): 127 s on 8 vCPUs (AMD EPYC).", "r²SCAN+rVV10 points that relax a cluster, in the DFT code, 3 runs (124 atoms): 29 to 30 s each on 8 vCPUs (AMD EPYC, Intel Xeon).", "r²SCAN+rVV10 points that relax a cluster (first steps chosen on PET-OMat-S v1.0.0, corrected to them), in the DFT code (124 atoms): 170 s on 8 vCPUs (Intel Xeon).", "r²SCAN+rVV10 points that relax a cluster, with the search for lower states (first steps chosen on PET-OMat-S v1.0.0, corrected to them), in the DFT code (124 atoms): 599 s on 16 vCPUs (Intel Xeon).", "r²SCAN+rVV10 points that relax a cluster, with the search for lower states, in the DFT code (124 atoms): 513 s on 16 vCPUs (AMD EPYC 9755).", "PBEsol points that relax a cluster, with the search for lower states (first steps chosen on PET-OMat-S v1.0.0, corrected to them), in the DFT code (124 atoms): 235 s on 16 vCPUs (AMD EPYC).", "rev-vdW-DF2 points that relax a cluster, with the search for lower states (first steps chosen on PET-OMat-S v1.0.0, corrected to them), in the DFT code (124 atoms): 319 s on 16 vCPUs (AMD EPYC).", "HSE06+D3(BJ) single point of a cluster on its slab, with the search for lower states, in the DFT code (124 atoms): 744 s on 32 vCPUs (AMD EPYC).", "r²SCAN+rVV10 single points of a cluster lifted off its slab, with the search for lower states, in the DFT code (4 atoms): 133 s on 8 vCPUs (Intel Xeon)."]}